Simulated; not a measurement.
{"formula": "CsAlAs2O7", "space_group": "P-1", "property": "relaxed structure and formation energy", "method": {"name": "r²SCAN", "program": "dft", "known_error": "On oxides and halides in our tests, it missed measured formation enthalpies by 0.07 eV per atom and volumes by 1% on average. Its competing phases and elements may have used any of our builds. Put on one zero, their energies agreed within 0.13 meV per atom in nine of ten, but about one magnetic run in fifty ended in another state."}, "notes": ["A learned potential took the relaxation's first steps, and DFT finished it. No distortion of lower symmetry was looked for, except any that an order of spins or orbitals brings, so the crystal may be unstable against one.", "The hull is built from a list of measured and predicted phases of these elements, in the same method. Most of those were relaxed by a learned potential and then loosely by DFT, which in a few left the potential's cell as it was.", "A label such as Cs1 counts that element's sites, in the structure's order.", "The formation energy is relative to bcc Cs, fcc Al, black As (not its usual form) and O₂ molecules.", "Our list of phases has no other structure of this formula, so none was compared.", "The gap in r²SCAN is typically 20 to 30% too narrow, by our tests."], "values": {"formation_energy_eV_per_atom": -1.963, "energy_above_hull_meV_per_atom": 0, "cohesive_energy_eV_per_atom": 4.68, "band_gap_eV": 4.2, "gap_is_direct": false, "least_direct_gap_eV": 4.28, "density_g_per_cm3": 4.34, "volume_Å3_per_atom": 14.67, "magnetic_order": "none", "dimensions_of_bonding": 3, "is_polar": false, "nearest_neighbours_Å": {"As–O": 1.65, "Al–O": 1.9, "Cs–O": 2.98}, "neighbours": {"Cs1": "10 O at 2.98 to 3.41 Å [4 more O at 3.97 to 4.02 Å]", "Cs2": "8 O at 2.99 to 3.24 Å [4 more O at 3.80 to 3.86 Å]", "Al": "6 O (3 at 1.90, 1 at 1.91 and 2 at 1.92 Å) [AlO₆ octahedron, angles 86 to 93°]", "As1 and As2": "4 O at 1.65 to 1.78 Å [AsO₄ tetrahedron, angles 102 to 117°]", "O1": "1 As at 1.67 Å, 1 Al at 1.90 Å (As–O–Al 142°) and 2 Cs at 2.99 and 3.35 Å", "O2": "2 As at 1.77 and 1.78 Å (119° apart) and 1 Cs at 3.24 Å", "O3, O4, O6 and O7": "1 As at 1.65 to 1.67 Å, 1 Al at 1.90 to 1.92 Å (As–O–Al 132 to 156°) and 1 Cs at 2.98 to 3.17 Å", "O5": "1 As at 1.67 Å, 1 Al at 1.90 Å (As–O–Al 132°) and 2 Cs at 3.08 and 3.41 Å"}, "shortest_distances_of_other_pairs_Å": {"Cs–As": 3.63, "Cs–Al": 3.86}, "lowest_mixture_of_other_formulas": [{"formula": "Cs2Al3(As3O10)(AsO4)2", "space_group": "C2/c", "share_of_atoms": 0.849, "formation_energy_eV_per_atom": -2.014, "structure_is_by_analogy": true}, {"formula": "CsAsO3", "space_group": "P2_1/c", "share_of_atoms": 0.151, "formation_energy_eV_per_atom": -1.674, "structure_is_by_analogy": true}], "energy_above_that_mixture_meV_per_atom": -1}, "structure": {"cell": {"a": 6.333, "b": 6.413, "c": 8.464, "alpha": 97.22, "beta": 102.34, "gamma": 102.35}, "sites": [["Cs", "1a", 0, 0, 0], ["Cs", "1b", 0, 0, 0.5], ["Al", "2i", 0.3716, 0.6758, 0.2343], ["As", "2i", 0.1852, 0.4792, 0.8198], ["As", "2i", 0.4954, 0.2349, 0.3365], ["O", "2i", 0.0794, 0.6569, 0.2623], ["O", "2i", 0.2302, 0.6595, 0.6802], ["O", "2i", 0.2398, 0.6338, 0.0025], ["O", "2i", 0.3336, 0.3737, 0.2337], ["O", "2i", 0.3389, 0.2996, 0.8028], ["O", "2i", 0.4142, 0.9799, 0.237], ["O", "2i", 0.4974, 0.2588, 0.5337]], "relaxed_in": "r²SCAN", "before_relaxation": {"source": "a guess, made by putting other elements into another crystal's structure, and relaxing or resizing it with learned potentials", "space_group": "P-1", "cell": {"a": 6.347, "b": 6.423, "c": 8.452, "alpha": 96.9, "beta": 102.98, "gamma": 102.48}, "sites": [["Cs", "1a", 0, 0, 0], ["Cs", "1b", 0, 0, 0.5], ["Al", "2i", 0.3729, 0.6766, 0.2338], ["As", "2i", 0.1839, 0.479, 0.819], ["As", "2i", 0.4959, 0.2355, 0.3366], ["O", "2i", 0.0819, 0.6568, 0.2641], ["O", "2i", 0.2291, 0.657, 0.6771], ["O", "2i", 0.2379, 0.6356, 0.0012], ["O", "2i", 0.3343, 0.374, 0.2319], ["O", "2i", 0.3376, 0.2997, 0.8039], ["O", "2i", 0.4167, 0.9807, 0.2364], ["O", "2i", 0.4934, 0.2585, 0.5335]]}}, "notes_on_the_results": {"notes": ["Through its 6 O, Al shares corners with 6 As. Through its 4 O, each As shares corners with 3 Al and 1 As (As–O–As 119°). That count leaves out Cs.", "The relaxed crystal is itself among the listed phases, one built by analogy with a form of RbAlAs₂O₇.", "No moments survive from a start with parallel spins.", "The band gap is indirect, from a point near k = (0.19, −0.02, 0.4) to Γ. The least direct gap lies at Γ. Here k is in the reciprocal axes of the conventional cell."]}, "run_times": {"relaxation_and_ground_state": ["The learned potential PET-MAD, first guess at the structure, which DFT may not use (22 atoms): 19 s on 4 vCPUs (AMD EPYC).", "r²SCAN single point, 2 runs (22 atoms): 5 s (30 k-points, spin-polarised) and 23 s (120 k-points) on 16 vCPUs.", "r²SCAN relaxation (22 atoms, 30 k-points, 6 steps): 9 s on 16 vCPUs (Intel Xeon).", "r²SCAN single point with band energies, 2 runs (22 atoms, 30 k-points): 5 s (bands at 30 k-points) and 25 s (bands at 154 k-points) on 16 vCPUs.", "Together these used 19 vCPU-minutes."]}}